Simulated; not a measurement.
{"material": "I4/mmm Ba₂ZrS₄(110) on R-3m KTbS₂(0001)", "family": "junctions of semiconductors and insulators", "design": {"substrate": "KTbS2", "film": "Ba2ZrS4", "fit": 1}, "method": "One abrupt interface between two stoichiometric slabs in vacuum, at 0 K, with the film strained to the substrate. Indices are on the axes of each space group's standard setting. Each crystal was relaxed beforehand in r²SCAN+rVV10 in VASP. The learned potential PET-MAD ranked its faces and endings, and with D3 chose the arrangement, and but for magnetic metals and some other magnets set the film's thinning and inner displacements and each slab's far face, which DFT holds as they are. r²SCAN+rVV10 in our DFT code (PAW, 480 eV, dipole correction) relaxed up to 6 Å on each side of the interface, and the same atoms of each slab alone, for up to three pairs of endings. The values are those of the pair with the highest work of separation less the cost of its two cuts, which is the potential's less what the bare slabs gain in DFT. Band edges are those of the unstrained bulk crystals in HSE06, plus any spin–orbit shift from r²SCAN in VASP, lined up by the atoms' potentials in each slab's middle, and followed to the interface along any field there.", "check_against_measurements": {"summary": "The valence offsets were compared with published measurements on 103 pairs, whatever face was measured, and the conduction offsets on 40, many of them derived from measured gaps. They were 0.91 and 0.93 eV off (root mean square). Half of the valence offsets were within 0.38 eV, but 19 missed by over 1 eV, and the worst by 3.9 eV. Sorted afterwards, those with a face that is said to be made neutral by a partly filled plane, or with a warning of a field, did no better than predicting no change, and those with a gap of over 6 eV were about 1.2 eV off. The work and the dipole are unchecked. About a fifth of the library was added after this comparison: most of its magnets, ordered alloys and semimetals, every crystal of over 24 atoms, and those with Pr, Nd or a noble gas.", "properties": {"valence offset": {"bar": "missed, with a mean error in a change of 0.92 eV, against a bar of 0.35 and 1.76 for predicting no change", "least_change_taken_as_resolved": "0.95 eV"}, "conduction offset": {"bar": "missed, with a mean error in a change of 0.70 eV, against a bar of 0.35 and 1.42 for predicting no change", "least_change_taken_as_resolved": "0.95 eV"}}}, "known_limit": "Where our DFT code holds a lanthanide's 4f shell in the core, it uses pslibrary's PAW files with an added f projector. That projector was set by agreement with VASP, so a repeat in VASP isn't wholly independent. Our DFT code often warns that a k-mesh, which is shifted off Γ, lacks the crystal's symmetry. For 107 bulk crystals with that warning, the HSE06 gaps were within 0.1 eV of VASP's. Its effect on the slabs is untested.", "warnings": ["The 4f electrons of Tb are held in the core, as for a trivalent atom, by pslibrary's PAW files with an added f projector that was set by agreement with VASP.", "Nothing tests how far the two crystals would react in time, or whether this interface could be grown. Other faces, endings or oxygen contents can give very different values."], "caution": "Some of these results are doubtful; see the notes after them.", "substrate": {"formula": "KTbS2", "space_group": "R-3m", "lattice_lengths_A": [4.038, 4.038, 21.829], "face": "(0001)", "cells_in_the_ending": 2, "outer_planes_before_relaxing": "K, S₂ at 2.1 Å", "on_the_relaxed_bare_face": "each element's outermost atom lies at a depth of 0.0 Å for K, 1.8 Å for S and 3.3 Å for Tb", "hse06_gap_eV": 3.14, "r2scan_rvv10_gap_without_spin_orbit_coupling_eV": 2.6, "spin_orbit_coupling_included": true, "bare_ionisation_energy_eV": 2.39, "bare_electron_affinity_eV": -0.75}, "film": {"formula": "Ba2ZrS4", "space_group": "I4/mmm", "lattice_lengths_A": [4.958, 4.958, 15.764], "face": "(110)", "cells_in_the_ending": 1, "outer_planes_before_relaxing": "S, Ba₂ZrS₂ at 1.8 Å (the cut goes through a plane of S₂, and leaves it partly filled, with S)", "on_the_relaxed_bare_face": "each element's outermost atom lies at a depth of 0.0 Å for S, 1.4 Å for Zr and 1.7 Å for Ba", "note": "The lattice lengths are the unstrained crystal's, and the bare levels the strained film's.", "hse06_gap_eV": 1.36, "r2scan_rvv10_gap_without_spin_orbit_coupling_eV": 0.9, "spin_orbit_coupling_included": true, "bare_ionisation_energy_eV": 6.11, "bare_electron_affinity_eV": 4.75}, "fit": "2 cells of Ba₂ZrS₄(110) on 8 of KTbS₂(0001), with [1-10] along [1-100], in 113.0 Å² and 194 atoms; the film is strained by +2.5% and −0.3% in the plane and −0.5% along its normal", "values": {"valence_offset_eV": -1.43, "conduction_offset_eV": -3.2, "work_of_separation_J_per_m2": 0.23, "shortest_distance_across_A": 3.34, "interface_dipole_eV": 2.3, "alignment": "a broken gap (type III), with the lower conduction edge in Ba₂ZrS₄ and the higher valence edge in KTbS₂"}, "standard_errors": {"valence_offset_eV": 0.2, "conduction_offset_eV": 0.2, "interface_dipole_eV": 0.2}, "definitions": {"valence_offset_eV": "The film's valence edge less the substrate's.", "conduction_offset_eV": "The film's conduction edge less the substrate's.", "work_of_separation_J_per_m2": "The energy to part the interface into two relaxed slabs, with the film still strained.", "shortest_distance_across_A": "The shortest distance between an atom of the substrate and one of the film.", "interface_dipole_eV": "How far joining raises the film's levels against the substrate's, from where a common vacuum level puts them.", "standard_errors": "Rough allowances for tied endings, a field in a slab, charge in r²SCAN's bands or a semimetal's gap on the k-mesh. They aren't statistical, and leave out the method's own error."}, "search": ["the learned potential PET-MAD, with D3's dispersion, relaxed 32 placings, and has a work of separation of 0.38 J/m² for this one", "KTbS₂(0001) is made neutral by a partly filled outer plane, and ends, before relaxing and in 2 cells of its face, in K, S₂ at 2.1 Å", "Ba₂ZrS₄ ends, before relaxing and in one cell of its face, in S, Ba₂ZrS₂ at 1.8 Å (the cut goes through a plane of S₂, and leaves it partly filled, with S)", "the potential has no spin, and was given Y in place of Tb"], "other_endings": [], "bonding": "shortest distance across 3.34 Å (S–K, the film's atom first); contacts within 1.17 times their covalent radii and 0.7 Å of both atoms' shortest: S–K 3.5 per nm² at 3.34–3.40 Å", "structure": {"cell_A": [[-6.057, -3.497, 0.0], [8.076, -13.989, 0.0], [0.0, 0.0, 60.48]], "symbols": "K S S Tb Tb S S K K S S Tb Tb S S K K S S Tb Tb S S K K S S Tb Tb S S K K S S Tb Tb S S K K S S Tb Tb S S K K S S Tb Tb S S K K S S Tb Tb S S K K S S Tb Tb S S K K S S Tb Tb S S K K S S Tb Tb S S K K S S Tb Tb S S K S Ba Ba Zr S S S S Ba Ba Zr S S S S Ba Ba Zr S S S S Ba Ba Zr S S S S Ba Ba Zr S S S S Ba Ba Zr S S S S Ba Ba Zr S S S S Ba Ba Zr S S S S Ba Ba Zr S S S S Ba Ba Zr S S S S Ba Ba Zr S S S S Ba Ba Zr S S S S Ba Ba Zr S S S S Ba Ba Zr S S S", "substrate_atoms": 96, "positions_from_the_learned_potential_A": [[1.99, -10.51, 6.59], [0.01, -11.65, 8.46], [4.03, -11.66, 8.42], [4.05, -9.32, 9.89], [2.0, -12.84, 9.94], [2.03, -10.48, 11.4], [6.04, -10.5, 11.4], [4.04, -11.66, 13.53], [0.0, -11.66, 13.53], [2.02, -12.82, 15.68], [4.04, -9.33, 15.68], [0.0, -13.99, 17.17], [2.02, -10.49, 17.17], [4.04, -11.66, 18.66], [-0.0, -11.66, 18.66], [4.04, -9.33, 20.81], [2.02, -12.82, 20.81], [2.0, -10.5, 22.88], [0.01, -13.98, 22.88], [-0.02, -11.67, 24.45], [4.05, -11.66, 24.38], [4.03, -9.35, 25.82], [2.04, -12.82, 25.87], [2.08, -10.48, 27.89], [-0.03, -7.01, 6.59], [-2.01, -8.15, 8.46], [2.01, -8.17, 8.42], [2.03, -5.82, 9.89], [-0.02, -9.34, 9.94], [0.02, -6.98, 11.4], [4.02, -7.0, 11.4], [2.02, -8.16, 13.53], [-2.02, -8.16, 13.53], [0.0, -9.33, 15.68], [2.02, -5.83, 15.68], [-2.02, -10.49, 17.17], [0.0, -6.99, 17.17], [2.02, -8.16, 18.66], [-2.02, -8.16, 18.66], [2.02, -5.83, 20.81], [0.0, -9.33, 20.81], [-0.02, -7.01, 22.88], [-2.0, -10.48, 22.89], [-2.03, -8.18, 24.46], [2.04, -8.16, 24.39], [2.0, -5.83, 25.83], [0.02, -9.32, 25.89], [0.06, -6.99, 27.9], [-2.05, -3.51, 6.59], [-4.03, -4.66, 8.46], [-0.01, -4.67, 8.42], [0.02, -2.32, 9.89], [-2.04, -5.84, 9.94], [-2.0, -3.49, 11.4], [2.0, -3.51, 11.4], [0.0, -4.66, 13.53], [-4.04, -4.66, 13.53], [-2.02, -5.83, 15.68], [0.0, -2.33, 15.68], [-4.04, -6.99, 17.17], [-2.02, -3.5, 17.17], [-0.0, -4.66, 18.66], [-4.04, -4.66, 18.66], [0.0, -2.33, 20.81], [-2.02, -5.83, 20.81], [-2.03, -3.52, 22.86], [-4.02, -7.0, 22.88], [-4.06, -4.69, 24.42], [0.01, -4.67, 24.38], [-0.02, -2.34, 25.82], [-2.0, -5.82, 25.88], [-2.07, -3.45, 27.77], [4.01, -14.01, 6.59], [2.03, -15.15, 8.46], [6.05, -15.16, 8.42], [6.07, -12.82, 9.89], [4.02, -16.33, 9.94], [4.05, -13.98, 11.4], [8.06, -14.0, 11.4], [6.06, -15.15, 13.53], [2.02, -15.15, 13.53], [4.04, -16.32, 15.68], [6.06, -12.82, 15.68], [2.02, -17.49, 17.17], [4.04, -13.99, 17.17], [6.06, -15.15, 18.66], [2.02, -15.15, 18.66], [6.06, -12.82, 20.81], [4.04, -16.32, 20.81], [4.02, -13.99, 22.86], [-6.04, -3.49, 22.86], [1.99, -15.17, 24.42], [-2.0, -1.16, 24.35], [6.04, -12.84, 25.82], [-4.03, -2.33, 25.79], [4.04, -14.06, 27.78], [2.65, -7.88, 53.89], [-2.17, -4.12, 52.17], [2.49, -5.19, 52.17], [1.01, -8.83, 52.46], [-0.62, -6.87, 52.32], [0.89, -2.47, 52.32], [-0.94, -9.96, 50.98], [2.09, -8.2, 50.43], [0.89, -2.24, 48.87], [-0.41, -6.98, 48.87], [3.88, -7.17, 49.0], [2.53, -4.91, 48.92], [-1.91, -4.22, 48.92], [2.33, -8.06, 47.22], [-0.7, -9.81, 47.22], [-2.07, -3.94, 45.47], [2.69, -5.19, 45.47], [0.82, -8.93, 45.47], [-0.5, -6.67, 45.48], [1.12, -2.46, 45.47], [-0.7, -9.81, 43.73], [2.33, -8.06, 43.73], [0.96, -2.19, 41.98], [-0.34, -6.94, 41.98], [3.85, -7.19, 41.98], [2.53, -4.92, 41.99], [-1.91, -4.21, 41.98], [2.33, -8.06, 40.24], [-0.7, -9.81, 40.24], [-2.07, -3.94, 38.49], [2.69, -5.19, 38.49], [0.82, -8.93, 38.49], [-0.5, -6.67, 38.5], [1.12, -2.46, 38.49], [-0.7, -9.81, 36.75], [2.33, -8.06, 36.75], [0.89, -2.21, 35.15], [-0.37, -6.97, 35.19], [3.88, -7.17, 34.99], [2.5, -4.93, 34.98], [-1.92, -4.24, 35.05], [2.1, -8.21, 33.48], [-0.92, -9.93, 32.99], [-2.16, -4.1, 31.92], [2.53, -5.18, 31.75], [0.98, -8.83, 31.5], [-0.67, -6.89, 31.33], [0.84, -2.47, 31.46], [2.61, -7.89, 29.99], [-4.42, -2.63, 53.89], [4.9, -9.37, 52.17], [3.5, -13.93, 52.17], [-0.0, -0.08, 52.46], [6.45, -12.11, 52.32], [1.9, -11.21, 52.32], [-1.95, -1.22, 50.98], [-4.97, -2.96, 50.43], [1.89, -10.98, 48.87], [6.66, -12.23, 48.87], [-3.18, -1.92, 49.0], [3.54, -13.66, 48.92], [5.16, -9.46, 48.92], [-4.73, -2.82, 47.22], [-1.71, -1.06, 47.22], [5.0, -9.18, 45.47], [3.7, -13.93, 45.47], [-0.19, -0.19, 45.47], [6.57, -11.91, 45.48], [2.12, -11.2, 45.47], [-1.71, -1.07, 43.73], [-4.74, -2.81, 43.73], [1.97, -10.93, 41.98], [6.73, -12.18, 41.98], [-3.22, -1.94, 41.98], [3.54, -13.66, 41.99], [5.15, -9.45, 41.98], [-4.73, -2.82, 40.24], [-1.71, -1.06, 40.24], [5.0, -9.18, 38.49], [3.7, -13.93, 38.49], [-0.19, -0.19, 38.49], [6.57, -11.91, 38.5], [2.12, -11.2, 38.49], [-1.71, -1.07, 36.75], [-4.74, -2.81, 36.75], [1.92, -10.95, 35.19], [6.67, -12.23, 35.15], [-3.18, -1.92, 35.01], [3.52, -13.65, 35.05], [5.14, -9.47, 34.98], [-4.95, -2.93, 33.5], [-1.88, -1.17, 33.06], [4.92, -9.31, 31.75], [3.53, -13.92, 31.93], [0.01, -0.06, 31.48], [6.41, -12.15, 31.47], [1.83, -11.24, 31.31], [-4.31, -2.55, 30.09]], "relaxed_positions_A": [[1.99, -10.51, 6.59], [0.01, -11.65, 8.46], [4.03, -11.66, 8.42], [4.05, -9.32, 9.89], [2.0, -12.84, 9.94], [2.03, -10.48, 11.4], [6.04, -10.5, 11.4], [4.04, -11.66, 13.53], [0.0, -11.66, 13.53], [2.02, -12.82, 15.68], [4.04, -9.33, 15.68], [0.0, -13.99, 17.17], [2.02, -10.49, 17.17], [4.04, -11.66, 18.66], [0.0, -11.66, 18.66], [4.04, -9.33, 20.81], [2.02, -12.82, 20.81], [2.0, -10.5, 22.95], [0.01, -13.98, 22.95], [-0.01, -11.66, 24.49], [4.05, -11.65, 24.43], [4.04, -9.34, 25.91], [2.03, -12.83, 25.94], [2.08, -10.47, 27.88], [-0.03, -7.01, 6.59], [-2.01, -8.15, 8.46], [2.01, -8.17, 8.42], [2.03, -5.82, 9.89], [-0.02, -9.34, 9.94], [0.02, -6.98, 11.4], [4.02, -7.0, 11.4], [2.02, -8.16, 13.53], [-2.02, -8.16, 13.53], [0.0, -9.33, 15.68], [2.02, -5.83, 15.68], [-2.02, -10.49, 17.17], [0.0, -6.99, 17.17], [2.02, -8.16, 18.66], [-2.02, -8.16, 18.66], [2.02, -5.83, 20.81], [0.0, -9.33, 20.81], [-0.01, -7.01, 22.95], [-2.0, -10.49, 22.96], [-2.03, -8.18, 24.49], [2.04, -8.15, 24.45], [2.01, -5.83, 25.91], [0.02, -9.32, 25.97], [0.07, -6.97, 27.89], [-2.05, -3.51, 6.59], [-4.03, -4.66, 8.46], [-0.01, -4.67, 8.42], [0.02, -2.32, 9.89], [-2.04, -5.84, 9.94], [-2.0, -3.49, 11.4], [2.0, -3.51, 11.4], [0.0, -4.66, 13.53], [-4.04, -4.66, 13.53], [-2.02, -5.83, 15.68], [0.0, -2.33, 15.68], [-4.04, -6.99, 17.17], [-2.02, -3.5, 17.17], [0.0, -4.66, 18.66], [-4.04, -4.66, 18.66], [0.0, -2.33, 20.81], [-2.02, -5.83, 20.81], [-2.03, -3.52, 22.93], [-4.02, -7.0, 22.95], [-4.06, -4.69, 24.45], [0.02, -4.66, 24.43], [-0.02, -2.33, 25.9], [-2.01, -5.83, 25.95], [-2.09, -3.46, 27.77], [4.01, -14.01, 6.59], [2.03, -15.15, 8.46], [6.05, -15.16, 8.42], [6.07, -12.82, 9.89], [4.02, -16.33, 9.94], [4.05, -13.98, 11.4], [8.06, -14.0, 11.4], [6.06, -15.15, 13.53], [2.02, -15.15, 13.53], [4.04, -16.32, 15.68], [6.06, -12.82, 15.68], [2.02, -17.49, 17.17], [4.04, -13.99, 17.17], [6.06, -15.15, 18.66], [2.02, -15.15, 18.66], [6.06, -12.82, 20.81], [4.04, -16.32, 20.81], [4.02, -13.99, 22.93], [-6.04, -3.5, 22.93], [1.99, -15.17, 24.45], [-2.0, -1.16, 24.39], [6.05, -12.85, 25.9], [-4.04, -2.34, 25.86], [4.03, -14.08, 27.77], [2.65, -7.87, 53.87], [-2.17, -4.11, 52.15], [2.49, -5.18, 52.15], [1.0, -8.82, 52.43], [-0.63, -6.86, 52.29], [0.88, -2.47, 52.3], [-0.95, -9.95, 50.96], [2.09, -8.2, 50.4], [0.88, -2.23, 48.84], [-0.42, -6.97, 48.84], [3.88, -7.16, 48.98], [2.53, -4.91, 48.9], [-1.91, -4.21, 48.89], [2.33, -8.06, 47.19], [-0.7, -9.8, 47.19], [-2.08, -3.93, 45.45], [2.69, -5.18, 45.45], [0.81, -8.93, 45.45], [-0.5, -6.66, 45.45], [1.11, -2.45, 45.45], [-0.7, -9.81, 43.7], [2.33, -8.05, 43.7], [0.95, -2.18, 41.96], [-0.34, -6.93, 41.96], [3.84, -7.18, 41.96], [2.53, -4.91, 41.96], [-1.92, -4.2, 41.96], [2.33, -8.06, 40.21], [-0.7, -9.8, 40.21], [-2.08, -3.93, 38.47], [2.69, -5.18, 38.47], [0.81, -8.93, 38.47], [-0.5, -6.66, 38.47], [1.11, -2.45, 38.47], [-0.7, -9.81, 36.72], [2.33, -8.05, 36.72], [0.88, -2.2, 35.07], [-0.38, -6.99, 35.09], [3.87, -7.17, 34.95], [2.5, -4.92, 34.97], [-1.94, -4.24, 35.04], [2.12, -8.18, 33.44], [-0.92, -9.93, 32.97], [-2.15, -4.09, 31.88], [2.54, -5.17, 31.68], [0.98, -8.83, 31.47], [-0.67, -6.86, 31.43], [0.86, -2.46, 31.57], [2.59, -7.89, 29.97], [-4.42, -2.63, 53.87], [4.89, -9.36, 52.15], [3.5, -13.92, 52.15], [-0.01, -0.08, 52.43], [6.44, -12.11, 52.29], [1.89, -11.21, 52.3], [-1.96, -1.21, 50.96], [-4.98, -2.95, 50.4], [1.89, -10.97, 48.84], [6.65, -12.22, 48.84], [-3.19, -1.92, 48.98], [3.54, -13.65, 48.9], [5.15, -9.46, 48.89], [-4.74, -2.81, 47.19], [-1.71, -1.06, 47.19], [4.99, -9.18, 45.45], [3.7, -13.93, 45.45], [-0.2, -0.19, 45.45], [6.57, -11.91, 45.45], [2.12, -11.2, 45.45], [-1.71, -1.06, 43.7], [-4.74, -2.81, 43.7], [1.96, -10.93, 41.96], [6.72, -12.18, 41.96], [-3.23, -1.93, 41.96], [3.54, -13.66, 41.96], [5.15, -9.45, 41.96], [-4.74, -2.81, 40.21], [-1.71, -1.06, 40.21], [4.99, -9.18, 38.47], [3.7, -13.93, 38.47], [-0.2, -0.19, 38.47], [6.57, -11.91, 38.47], [2.12, -11.2, 38.47], [-1.71, -1.06, 36.72], [-4.74, -2.81, 36.72], [1.9, -10.94, 35.1], [6.67, -12.23, 35.07], [-3.19, -1.92, 34.97], [3.5, -13.65, 35.04], [5.13, -9.47, 34.97], [-4.94, -2.92, 33.47], [-1.89, -1.16, 33.04], [4.93, -9.31, 31.67], [3.53, -13.91, 31.89], [0.03, -0.05, 31.44], [6.43, -12.12, 31.57], [1.85, -11.24, 31.41], [-4.3, -2.54, 30.09]], "largest_force_eV_per_A": 0.031}, "notes_on_the_results": {"warnings": ["KTbS₂'s bare levels, and so the dipole, are those of its partly filled plane, and may be far from a real surface's. So may the line-up, where the crystals hardly bond.", "Ba₂ZrS₄'s bare levels, and so the dipole, are those of its partly filled plane, and may be far from a real surface's. So may the line-up, where the crystals hardly bond.", "In r²SCAN's narrower gaps the two crystals' bands overlap, so charge that passes between them may make the offsets too small."]}, "run_times": ["structure search with the learned potential PET-MAD and D3 (194 atoms): 260 s on 16 vCPUs (AMD EPYC).", "r²SCAN+rVV10 potentials and edges of a bulk crystal in our DFT code, 2 runs (4 to 7 atoms): 4 to 7 s each on 16 vCPUs (AMD EPYC).", "HSE06 band edges of a bulk crystal in our DFT code (4 atoms): 38 s on 16 vCPUs (Intel Xeon).", "HSE06 band edges of a bulk crystal in our DFT code (7 atoms): 10 s on 16 vCPUs (AMD EPYC).", "r²SCAN+rVV10 relaxation of a slab in our DFT code, 3 runs (96 to 194 atoms): 99 to 1,092 s each on 16 vCPUs (Intel Xeon).", "r²SCAN+rVV10 single point of a slab in our DFT code, 3 runs (96 to 194 atoms): 116 to 568 s each on 16 vCPUs (Intel Xeon)."]}